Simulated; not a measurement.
{"title": "Re dissolved in IrAl", "series": ["Guests in IrAl, on the Al site", "Guests in IrAl, on the Ir site", "Re in intermetallic compounds, on a host atom's site"], "method": "Plane-wave PAW DFT in our DFT code, in a neutral periodic cell of the ideal crystal, of fixed size, at 0 K, with no zero-point energy or spin–orbit coupling. The learned potential PET-OMat-S 1.0 proposed starting structures, and gives none of the values. r²SCAN relaxed them with quicker settings: a 2×2×2 k-mesh, a smearing of 0.2 eV, coarser grids, larger cores for a host's late metals, and plane waves that fade out around 390 eV. r²SCAN's energies are single points at those structures, on a 5×5×5 mesh (interpolated from a coarser one) with that cutoff at 570 eV and a search for lower electronic and magnetic states, and are extrapolated from a smearing of 0.1 eV to none. PBEsol, RPBE and optB86b-vdW gave single points on the coarse mesh, with spin only where r²SCAN has moments and with those structures stretched to each one's own lattice, and take r²SCAN's correction for the mesh.", "definitions": "A solution energy is that of putting one guest atom in the crystal, and is positive where that costs energy. The guest comes from hexagonal close-packed Re. A removed host atom joins its own pure element (face-centred cubic Ir; face-centred cubic Al), so energies for different sites aren't for one equilibrium. A relaxation volume is by how much the defect would swell a free crystal, from the cell's pressure. The strain energy is roughly what that swelling would take off the solution energy, and hasn't been taken off.", "known_errors": "These solution energies haven't been checked against measurements. In tests, a final mesh 1.6 times as dense moved 9 solution energies by 0.03 eV on average (0.9% of their size, and 0.06 eV at most). Cells of twice the size moved 15 solution energies by 0.05 eV on average (1.4% of their size, and 0.19 eV at most). VASP in our DFT code's place moved 9 solution energies by 0.01 eV on average (0.3% of their size, and 0.03 eV at most).", "doubts": ["Some of these results are doubtful; see the notes after them."], "host": {"name": "IrAl", "structure": "CsCl type", "space_group": "Pm-3m (221)", "r²SCAN lattice constants, Å": [2.994, 2.994, 2.994], "r²SCAN bulk modulus, GPa": 250, "supercell": "108 sites, at least 12.7 Å from their images", "formation energy, eV per atom": {"r²SCAN": -1.04, "PBEsol": -0.93, "RPBE": -0.92, "optB86b-vdW": -0.93}, "r²SCAN mean Bader charges, e": {"Ir": -2.33, "Al": 2.33}}, "sites": {"on the Ir site": {"solution energy, eV": {"against pure Ir": {"r²SCAN": 0.85, "PBEsol": 0.89, "RPBE": 0.9, "optB86b-vdW": 0.85}}, "agreement": "r²SCAN, PBEsol, RPBE and optB86b-vdW put it from 0.85 to 0.90 eV, a spread of 6% of r²SCAN's value.", "in r²SCAN": {"guest's nearest atoms' distances, Å": {"Al": [2.56, 2.56, 2.56, 2.56, 2.56, 2.56, 2.56, 2.56], "Ir": [3.03, 3.03, 3.03, 3.03, 3.03, 3.03]}, "guest's Bader charge, e": -2.47, "guest's Bader volume, Å³": 23.5, "guest's moment, μB": 0.0, "relaxation volume, Å³": 0.1, "those distances in the perfect crystal, Å": {"Al": [2.59, 2.59, 2.59, 2.59, 2.59, 2.59, 2.59, 2.59], "Ir": [2.99, 2.99, 2.99, 2.99, 2.99, 2.99]}, "guest's distance from the site, Å": 0.0, "largest move of a host atom, Å": 0.04, "strain energy of the fixed cell, eV": 0.0, "atoms around the guest (x y z from it, Å)": "Al -1.48 -1.48 1.48; Al -1.48 -1.48 -1.48; Al 1.48 -1.48 -1.48; Al 1.48 1.48 1.48; Al 1.48 -1.48 1.48; Al -1.48 1.48 -1.48; Al -1.48 1.48 1.48; Al 1.48 1.48 -1.48; Ir 0.00 0.00 -3.03; Ir 0.00 0.00 3.03; Ir 0.00 -3.03 0.00; Ir -3.03 0.00 0.00; Ir 3.03 0.00 0.00; Ir 0.00 3.03 0.00"}}, "on the Al site": {"solution energy, eV": {"against pure Al": {"r²SCAN": 4.6, "PBEsol": 4.6, "RPBE": 4.24, "optB86b-vdW": 4.5}}, "agreement": "r²SCAN, PBEsol, RPBE and optB86b-vdW put it from 4.24 to 4.60 eV, a spread of 8% of r²SCAN's value.", "in r²SCAN": {"guest's nearest atoms' distances, Å": {"Ir": [2.63, 2.63, 2.63, 2.63, 2.63, 2.63, 2.63, 2.63], "Al": [3.0, 3.0, 3.0, 3.0, 3.0, 3.0]}, "guest's Bader charge, e": 0.5, "guest's Bader volume, Å³": 13.7, "guest's moment, μB": 1.63, "relaxation volume, Å³": 6.3, "those distances in the perfect crystal, Å": {"Ir": [2.59, 2.59, 2.59, 2.59, 2.59, 2.59, 2.59, 2.59], "Al": [2.99, 2.99, 2.99, 2.99, 2.99, 2.99]}, "guest's distance from the site, Å": 0.0, "largest move of a host atom, Å": 0.04, "strain energy of the fixed cell, eV": 0.02, "atoms around the guest (x y z from it, Å)": "Ir -1.52 -1.52 -1.52; Ir 1.52 -1.52 1.52; Ir 1.52 1.52 1.52; Ir 1.52 1.52 -1.52; Ir -1.52 1.52 1.52; Ir -1.52 1.52 -1.52; Ir 1.52 -1.52 -1.52; Ir -1.52 -1.52 1.52; Al 3.00 0.00 0.00; Al -3.00 0.00 0.00; Al 0.00 0.00 -3.00; Al 0.00 0.00 3.00; Al 0.00 3.00 0.00; Al 0.00 -3.00 0.00"}}}, "notes_on_the_results": {"doubts": ["In r²SCAN this ideal crystal would gain by forming vacancies at any chemical potentials, so a real one probably differs from it, and nothing is given for an equilibrium.", "In r²SCAN the guest and a vacancy on the Ir sites still repel by 0.24 eV when 5.19 Å apart. If that comes from the cell's size, that site's solution, binding and activation energies are off by up to as much."]}, "run_times": ["r²SCAN relaxation of the perfect supercell, in our DFT code (108 atoms): 48 s on 16 vCPUs (AMD EPYC).", "r²SCAN single points at the full cutoff, on the fine mesh with a search for lower electronic states, and on the coarse mesh, in our DFT code, 3 runs (108 atoms): 33 to 36 s each on one H100.", "single points in PBEsol, RPBE, optB86b-vdW, in our DFT code, 3 runs (108 atoms): 11 to 26 s each on one H100.", "relaxations of a reference crystal or molecule in each functional, in our DFT code, 8 runs (1 to 2 atoms): 6 to 21 s each on 8 vCPUs (AMD EPYC).", "a search for single sites' forms with the learned potential PET-OMat-S 1.0, which only proposes structures, 2 runs (108 atoms): 56 to 59 s each on 4 vCPUs (AMD EPYC).", "r²SCAN relaxations of one site, in our DFT code, 2 runs (108 atoms): 92 to 158 s each on 8 vCPUs (AMD EPYC 9755)."]}